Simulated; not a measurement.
{"reaction": "Nb((CH3)3CN)(N(CH3)2)3 + BCl3 → Nb((CH3)3CN)(N(CH3)2)2Cl + BCl2N(CH3)2", "what": "Exchange of ligands in the gas: N(CH3)2 on Nb changes places with Cl on the B of BCl3.", "abbreviations": {"(CH3)3CN": "tert-butylimido, bound by N"}, "about": "One reaction of two uncharged molecules in the gas. The first is a precursor for atomic layer or chemical vapour deposition, a fragment of one or the product of its earlier exchanges, and the other a co-reactant, etchant, by-product or radical that it may meet. Such reactions run where doses overlap, and are only analogues of those on a surface. The reaction was listed by rule, so the same pair may react faster in another way, and its molecules may never have been made. Each is taken as a monomer, though some, such as BH3 and many of Al's, dimerise. Formulas show which atoms are joined, and no multiple bonds.", "method": {"program": "PySCF 2.15.1, in Gaussian basis sets with density fitting. Elements beyond Kr have scalar-relativistic core potentials, and lighter ones no relativity.", "search": "The learned potential OrbMol-v2 searched each molecule's shapes, conformers and spins. It sought the path from random guesses with the bonds half made, and by drawing the free molecules together, and followed each saddle down on both sides. Isomers of one complex are taken to interconvert freely.", "structures": "The lowest few forms of each molecule and the lowest path's saddles were relaxed in ωB97X-D3(BJ), in def2-TZVP with def2-SVP on C and H. So were that path's intermediates, and the reactants' complex and the deepest one where the potential binds them by over 34 kJ/mol, in one whole spin. That functional also gave the harmonic vibrations (by finite differences), the dipoles, the Mayer bond orders and the Hirshfeld charges, whose free atoms are spherical, spin-restricted Hartree–Fock ones.", "energies": "Single points on those structures in def2-TZVPD, with no counterpoise correction. ωB97M-V is the main method, and each molecule has the spin that is lowest in it. Open shells are unrestricted, and so is a singlet saddle, pair's complex or molecule with a partly filled d shell, where ωB97X-D3(BJ) finds that lower. Those states were tested for stability only in that functional, from which the others start. The d⁰ molecules of Cr, Ru and Os were tested too, unless a doubt says otherwise, but are taken as open shells only where all four functionals prefer that by 8 kJ/mol or more, since exact exchange favours it. Other singlet molecules are restricted and untested. r²SCAN has no exact exchange, and usually puts barriers too low. Spin–orbit coupling is left out, but for the levels of free O, OH and halogen atoms, which are from separate first-order PBE0 runs in our DFT code.", "thermal_terms": "Ideal gases at 1 bar, of rigid rotors with unscaled harmonic vibrations, each in one conformer. The entropy of modes under about 100 cm⁻¹ is damped by Grimme's formula. All the methods share these terms.", "rates": "Transition-state theory from the free reactants over each saddle, with Eckart's tunnelling. That is in series with their meeting, as hard spheres 5 Å across, and with the products' parting, by detailed balance with such a meeting (or for a single product, with its falling apart at kT/h). They're forward rates, in the limit of high pressure, with any complex in a steady state. An error of 10 kJ/mol changes one eightfold at 300 °C. The shared entropies' error can be tenfold too, and isn't in the spread."}, "known_errors": ["Against measurements on small molecules, ωB97M-V missed three of our five marks. Its reaction enthalpies are off by 7 kJ/mol on average (8%) in 27 cases with no transition metal, which passed, and by 20 (24%) in 14 with one, which missed. Its 16 rates of abstraction are off threefold on average, which passed. Its 12 other rates are off twentyfold, and their changes between like cases by 106%, which missed. The worst are its only two of transition metals: Ti(NMe2)4 with NH3 is ten million times too slow, for no known reason, and Fe(CO)4 with H2, which changes spin, 20,000 times too fast. Its 20 activation energies are off by 7 kJ/mol (42%), which missed. In that order CCSD(T), which lacks that Ti case, is off by 6%, 16%, elevenfold, eightfold and 21%. Four more cases have no calculated rate. Nearly all the rates are of silanes and germanes, and none is of Mo, W, Ru, Rh or Ir, nor of an exchange between centres, a silylation, an addition to an oxo or a transfer of O.", "In 47 random cases with a rate, most of them small, a separate search from other random starts gave one over ten times higher in 1 (2%), by 300,000 times, and over ten times lower in 2.", "DFT refines only the potential's lowest saddle for a stage, unless that fails. "], "molecules": {"Nb((CH3)3CN)(N(CH3)2)3": {"spin": "singlet", "reacting_bonds": ["Nb–N 2.00 Å, order 0.85"], "charges_e": ["Nb +0.78"], "dipole_D": 0.88, "symmetry_number": 3}, "BCl3": {"spin": "singlet", "reacting_bonds": ["B–Cl 1.74 Å, order 1.33"], "charges_e": ["B +0.16"], "dipole_D": 0.0, "symmetry_number": 6}, "Nb((CH3)3CN)(N(CH3)2)2Cl": {"spin": "singlet", "reacting_bonds": ["Nb–Cl 2.36 Å, order 0.91"], "charges_e": ["Nb +0.74"], "dipole_D": 3.22, "symmetry_number": 1}, "BCl2N(CH3)2": {"spin": "singlet", "reacting_bonds": ["B–N 1.39 Å, order 1.48"], "charges_e": ["B +0.16"], "dipole_D": 3.23, "symmetry_number": 2}}, "reaction_enthalpy_at_298_K_kJ_mol": {"ωB97M-V": -166.2, "PW6B95-D3(BJ)": -167.4, "PBE0-D3(BJ)": -166.6, "r²SCAN-D4": -165.2, "range": "2.2 kJ/mol, 1% of their mean size", "signs": "agree"}, "of_which_zero_point_kJ_mol": 7.5, "reaction_entropy_at_298_K_J_mol_K": 13.5, "ωB97M-V_reaction_free_energy_at_1_bar_kJ_mol": {"100 °C": -171.3, "200 °C": -172.6, "300 °C": -173.9, "400 °C": -175.1}, "paths": [{"whole_spin": "singlet", "tries": 124, "path": "The lowest found. A lower one may exist.", "stages": [{"no_barrier": "On the potential the free reactants can fall together into an intermediate with both the old and the new bonds with no barrier. ωB97X-D3(BJ) single points at 23 places on that approach, from +5 to -210 kJ/mol over those molecules in their lowest spins, show none over 4 kJ/mol, though one between two of them wouldn't show, and that functional and basis tend to bind more than ωB97M-V does."}, {"saddle_between": "an intermediate with both the old and the new bonds and the products' complex, by descents on the potential, whose saddle is like this one", "imaginary_mode_cm-1": "60i", "enthalpy_over_the_free_reactants_at_298_K_kJ_mol": {"ωB97M-V": -151.7, "PW6B95-D3(BJ)": -149.8, "PBE0-D3(BJ)": -142.8, "r²SCAN-D4": -139.8, "range": "11.9 kJ/mol, 8% of their mean size", "signs": "agree"}, "of_which_zero_point_kJ_mol": 12.2, "entropy_at_298_K_J_mol_K": -205.4, "parting": ["Nb–N 2.66 Å, order 0.17", "B–Cl 2.73 Å, order 0.14"], "forming": ["Nb–Cl 2.45 Å, order 0.82", "B–N 1.45 Å, order 1.12"], "charge_on_the_first_reactants_atoms_e": 0.24, "structure_Å": "Nb 0.00 0.00 0.00; C -0.45 0.61 -3.88; H -1.40 1.10 -3.59; H -0.48 0.41 -4.96; H 0.37 1.31 -3.68; C -0.27 -0.70 -3.09; C 1.06 -1.37 -3.46; H 1.91 -0.70 -3.25; H 1.20 -2.29 -2.88; H 1.08 -1.62 -4.53; C -1.44 -1.64 -3.41; H -1.32 -2.60 -2.88; H -2.39 -1.18 -3.11; H -1.47 -1.84 -4.49; N -0.25 -0.39 -1.67; C 1.98 1.85 1.08; H 1.41 1.49 1.95; H 1.94 2.96 1.09; H 3.03 1.54 1.24; N 1.45 1.32 -0.17; C 2.21 1.78 -1.31; H 3.28 1.48 -1.22; H 2.18 2.88 -1.39; H 1.81 1.35 -2.23; C -2.04 -1.46 2.25; H -2.69 -2.20 2.73; H -1.17 -1.28 2.90; H -2.59 -0.52 2.13; N -1.59 -1.92 0.93; C -2.72 -1.94 -0.02; H -2.38 -2.27 -1.00; H -3.12 -0.92 -0.11; H -3.52 -2.61 0.34; C -1.45 1.85 1.75; H -2.41 1.85 2.30; H -0.71 1.36 2.42; H -1.13 2.90 1.63; N -1.55 1.15 0.48; C -2.55 1.74 -0.38; H -2.32 2.79 -0.63; H -3.56 1.72 0.09; H -2.61 1.18 -1.33; Cl 1.39 -1.44 1.40; B -0.73 -3.09 0.94; Cl -0.46 -4.03 2.40; Cl -0.23 -3.83 -0.58"}], "lowest_complexes_found": [{"what": "the products' complex", "enthalpy_over_the_free_reactants_at_298_K_kJ_mol": {"ωB97M-V": -284.2, "PW6B95-D3(BJ)": -272.8, "PBE0-D3(BJ)": -272.9, "r²SCAN-D4": -260.9, "range": "23.3 kJ/mol, 9% of their mean size", "signs": "agree"}, "entropy_at_298_K_J_mol_K": -222.1, "parting": ["Nb–N 2.29 Å, order 0.41", "B–Cl 4.51 Å, order 0.00"], "forming": ["Nb–Cl 2.38 Å, order 0.98", "B–N 1.57 Å, order 0.83"], "other_bonds_between_the_two": ["N–B 1.58 Å, order 0.81"], "charge_on_the_first_reactants_atoms_e": 0.48}, {"what": "an intermediate with both the old and the new bonds", "enthalpy_over_the_free_reactants_at_298_K_kJ_mol": {"ωB97M-V": -184.4, "PW6B95-D3(BJ)": -184.5, "PBE0-D3(BJ)": -178.3, "r²SCAN-D4": -169.1, "range": "15.4 kJ/mol, 9% of their mean size", "signs": "agree"}, "entropy_at_298_K_J_mol_K": -205.8, "parting": ["Nb–N 2.33 Å, order 0.27", "B–Cl 1.89 Å, order 0.95"], "forming": ["Nb–Cl 2.78 Å, order 0.40", "B–N 1.53 Å, order 0.95"], "other_bonds_between_the_two": ["Nb–Cl 2.90 Å, order 0.33"], "charge_on_the_first_reactants_atoms_e": 0.2}, {"what": "the reactants' complex", "enthalpy_over_the_free_reactants_at_298_K_kJ_mol": {"ωB97M-V": -175.0, "PW6B95-D3(BJ)": -171.2, "PBE0-D3(BJ)": -169.2, "r²SCAN-D4": -159.7, "range": "15.3 kJ/mol, 9% of their mean size", "signs": "agree"}, "entropy_at_298_K_J_mol_K": -199.5, "parting": ["Nb–N 2.26 Å, order 0.41", "B–Cl 1.91 Å, order 0.89"], "forming": ["Nb–Cl 2.87 Å, order 0.38", "B–N 1.55 Å, order 0.89"], "charge_on_the_first_reactants_atoms_e": 0.29}]}], "rates": {"°C": [100, 200, 300, 400], "log10_rate_constant_cm3_per_molecule_and_s": {"ωB97M-V": [-9.6, -9.6, -9.5, -9.5], "PW6B95-D3(BJ)": [-9.6, -9.6, -9.5, -9.5], "PBE0-D3(BJ)": [-9.6, -9.6, -9.5, -9.5], "r²SCAN-D4": [-9.6, -9.6, -9.5, -9.5], "range": [0.0, 0.0, 0.0, 0.0]}, "ωB97M-V_log10_chance_per_collision": [0.0, 0.0, 0.0, 0.0], "ωB97M-V_limited_at_300_°C_by": "the reactants' meeting, so this is only a ceiling, and the need to line up can make the real rate far lower", "ωB97M-V_tunnelling_factor_at_the_highest_saddle": [1.0, 1.0, 1.0, 1.0]}, "doubts": ["Some of these results are doubtful; see the notes after them."], "notes_on_the_results": {"doubts": ["Its highest saddle lies below the free reactants in electronic energy, where transition-state theory overstates the rate."]}, "run_times": ["search over shapes, conformers and spins, with the learned potential OrbMol-v2, 2 runs (34 to 42 atoms): 142 to 233 s each on 16 vCPUs (AMD EPYC).", "ωB97X-D3(BJ) relaxations and vibrations, and single points in four functionals, in PySCF (42 atoms): 8,097 s on 32 vCPUs (AMD EPYC).", "search over shapes, conformers and spins, with the learned potential OrbMol-v2, 2 runs (4 to 12 atoms): 11 to 26 s each on 4 vCPUs (AMD EPYC).", "ωB97X-D3(BJ) relaxations and vibrations, and single points in four functionals, in PySCF (4 atoms): 66 s on 4 vCPUs (AMD EPYC).", "ωB97X-D3(BJ) relaxations and vibrations, and single points in four functionals, in PySCF (34 atoms): 5,199 s on 16 vCPUs (AMD EPYC).", "ωB97X-D3(BJ) relaxations and vibrations, and single points in four functionals, in PySCF (12 atoms): 268 s on 8 vCPUs (AMD EPYC).", "search for a reaction's path, with the learned potential OrbMol-v2 (46 atoms): 4,178 s on 16 vCPUs (AMD EPYC).", "ωB97X-D3(BJ) single points along a path, in PySCF (46 atoms): 2,374 s on 32 vCPUs (Intel Xeon).", "ωB97X-D3(BJ) saddle search and vibrations, and single points in four functionals, in PySCF (46 atoms): 14,828 s on 32 vCPUs (AMD EPYC).", "ωB97X-D3(BJ) relaxation of a complex, its vibrations, and single points in four functionals, in PySCF, 3 runs (46 atoms): 15,695 to 32,767 s each on 32 vCPUs (AMD EPYC)."]}